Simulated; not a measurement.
{"series": "Selective deposition: MoO₂Cl₂ [dichlorodioxomolybdenum] on a layer of PhSH [benzenethiol] on each surface", "what_changes": "the surface", "about": "These values are gathered from the members' own records, and the series may have further members that aren't given here. A pair of members is compared in the methods that have both. The methods disagree on it if two put it in opposite orders, each by more than any stated margin, and it's otherwise too close to tell if one is within that margin. Signs are counted likewise. A percentage is null where the mean size is within the margin. Agreement between methods doesn't show that they're right.", "quantities": [{"quantity": "the whole precursor's adsorption energy on the full layer, in eV", "methods_and_checks": ["Plane-wave PAW DFT on slabs in the DFT code. Learned potentials proposed the structures, r²SCAN+rVV10 converged them, and any other method is a single point on those. Energies have no zero-point terms. Each member has the fastest of its searched reactions, by transition-state theory at 250 °C and 10 Pa, so the sort can change along the series. A product can fall back until its by-product leaves, or until a further step uses it up, which is assumed to take a second. An H atom that splits off an arriving molecule on a metal is assumed not to return. The layer is one packing in a small periodic cell, on an ideal slab, and a missing molecule repeats in every cell. A real layer has a range of gaps, and boundaries and dirt, and can spread aside to make room. A co-reactant can also change it, as by hydrolysing a silane's remaining ligands. So these numbers don't say whether a real film grows. No barrier in a layer has been checked against a measurement. Forty cases on layers were searched again, from another seed and with twice the effort. In r²SCAN+rVV10, 76 bound states moved by 0.06 eV on average (5% of the binding), and three were lower by 0.2 to 0.9 eV. 126 reactions' tops moved by 0.15 eV (13% of their mean distance from the gas's level): 12 were lower by 0.2 to 1.3 eV, and 14 higher by 0.2 to 1.0. So the fastest rate at 250 °C moved over a hundredfold on 17 of 75 faces. Both searches share their potentials and their rules for sites, and can miss the same path. These are calculated steps on ideal slabs, and no forecast of whether or where a film grows, even where the methods agree. A rule that we built on such steps called 22 of 50 published cases of selective deposition rightly (44%), where always saying “no selectivity” gets 25."], "members": [{"member": "amorphous Si₃N₄ with 4.3 NH₂ and 4.3 NH per nm²", "r²SCAN+rVV10": -0.62, "rev-vdW-DF2": -0.41, "optB88-vdW": -0.63, "HSE06-D3(BJ)": -0.8, "ωB97M-V": -0.66}, {"member": "bare Mo(110)", "r²SCAN+rVV10": -2.33, "rev-vdW-DF2": -1.97, "optB88-vdW": -2.04}, {"member": "bare TiN(100)", "rev-vdW-DF2": -1.07, "optB88-vdW": -1.36}]}, {"quantity": "the energy of the fastest reaction's top on the full layer, from the reactants, in eV"}, {"quantity": "the whole precursor's adsorption energy on the layer with one molecule missing, in eV", "methods_and_checks": ["Plane-wave PAW DFT on slabs in the DFT code. Learned potentials proposed the structures, r²SCAN+rVV10 converged them, and any other method is a single point on those. Energies have no zero-point terms. Each member has the fastest of its searched reactions, by transition-state theory at 250 °C and 10 Pa, so the sort can change along the series. A product can fall back until its by-product leaves, or until a further step uses it up, which is assumed to take a second. An H atom that splits off an arriving molecule on a metal is assumed not to return. The layer is one packing in a small periodic cell, on an ideal slab, and a missing molecule repeats in every cell. A real layer has a range of gaps, and boundaries and dirt, and can spread aside to make room. A co-reactant can also change it, as by hydrolysing a silane's remaining ligands. So these numbers don't say whether a real film grows. No barrier in a layer has been checked against a measurement. Forty cases on layers were searched again, from another seed and with twice the effort. In r²SCAN+rVV10, 76 bound states moved by 0.06 eV on average (5% of the binding), and three were lower by 0.2 to 0.9 eV. 126 reactions' tops moved by 0.15 eV (13% of their mean distance from the gas's level): 12 were lower by 0.2 to 1.3 eV, and 14 higher by 0.2 to 1.0. So the fastest rate at 250 °C moved over a hundredfold on 17 of 75 faces. Both searches share their potentials and their rules for sites, and can miss the same path. These are calculated steps on ideal slabs, and no forecast of whether or where a film grows, even where the methods agree. A rule that we built on such steps called 22 of 50 published cases of selective deposition rightly (44%), where always saying “no selectivity” gets 25."], "members": [{"member": "amorphous Si₃N₄ with 4.3 NH₂ and 4.3 NH per nm²", "r²SCAN+rVV10": -1.03, "rev-vdW-DF2": -0.86, "optB88-vdW": -1.07, "HSE06-D3(BJ)": -1.24, "ωB97M-V": -1.0}, {"member": "bare Mo(110)", "r²SCAN+rVV10": -4.79, "rev-vdW-DF2": -4.32, "optB88-vdW": -4.33}, {"member": "bare TiN(100)", "r²SCAN+rVV10": -4.02, "rev-vdW-DF2": -3.54, "optB88-vdW": -3.72}]}, {"quantity": "the energy of the fastest reaction's top on the layer with one molecule missing, from the reactants, in eV"}]}